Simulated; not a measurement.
{"formula": "SrY3V4O16", "space_group": "P-4m2", "property": "band gap", "method": {"name": "HSE06, without phonons or spin–orbit coupling", "program": "dft", "known_error": "We have no test on such magnets, and in our tests on 44 magnetic insulators of 3d metals HSE06 missed the measured gap by 0.7 eV on average."}, "notes": ["Whether the gap is direct is left open, since the calculated cell is nearly 2 copies of a smaller one, whose bands it folds together.", "The remaining notes are on the crystal's structure and ground state.", "Without a U, r²SCAN can turn an insulating oxide or halide with moments into a metal.", "r²SCAN can give a metal moments that are too large, or that the real one lacks, and can choose the wrong order."], "caution": "The crystal's structure or ground state is in some doubt; see the notes after the results.", "values": {"band_gap_eV": 0.21, "gap_type": null, "least_direct_gap_eV": null, "sizes_of_the_largest_moments_within_atomic_spheres_μB": {"O": 0.19, "V": 0.12}}, "structure": {"cell": {"a": 7.226, "c": 6.35}, "sites": [["Sr", "1a", 0, 0, 0], ["Y", "1c", 0.5, 0.5, 0.5], ["Y", "2g", 0, 0.5, 0.2437], ["V", "1b", 0.5, 0.5, 0], ["V", "1d", 0, 0, 0.5], ["V", "2g", 0, 0.5, 0.7422], ["O", "4j", 0.1908, 0, 0.6586], ["O", "4j", 0.3252, 0, 0.0819], ["O", "4k", 0.1851, 0.5, 0.5703], ["O", "4k", 0.3174, 0.5, 0.1717]], "relaxed_in": "r²SCAN", "starting_structure": "a guess, made by putting other elements into another crystal's structure, and relaxing or resizing it with learned potentials"}, "ground_state": {"method": "r²SCAN", "program": "dft", "energy_above_hull_meV_per_atom": 81, "band_gap_eV": 0.0, "magnetic_order": "ferromagnetic", "kind_of_order_is_decided_in_this_method": false}, "notes_on_the_results": {"notes": ["The remaining notes are on the crystal's structure and ground state.", "The magnetic order is undecided, since the lowest states are too close to rank with confidence.", "The ground state's Fermi level lies about 0.2 eV below a gap of about 3.3 eV, with 1 hole between them for every 24 atoms. A functional without exact exchange, or a high symmetry, can spread out a carrier that the real crystal traps."]}, "run_times": {"this_property": ["HSE06 single point with band energies, 2 runs (24 atoms, 54 k-points, spin-polarised): 2.1 min (bands at 4 k-points) and 2.5 min (bands at 7 k-points) on 16 vCPUs (AMD EPYC).", "PBEsol+U single point (24 atoms, 8 k-points, spin-polarised): 11 s on 4 vCPUs (AMD EPYC).", "HSE06 single point (24 atoms, 54 k-points, spin-polarised): 75 s on 16 vCPUs (AMD EPYC).", "Together these used 95 vCPU-minutes."]}}